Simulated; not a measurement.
{"formula": "Au2SeCl2", "space_group": "P-1", "property": "effective masses", "method": {"name": "r²SCAN+rVV10 without spin–orbit coupling or phonons, as the bare bands' conductivity masses, averaged over each edge's carriers at 300 K", "program": "The DFT code and BoltzTraP2 26.3.1"}, "notes": ["A carrier's mass is the harmonic mean over directions.", "The distance to the next band is the least at one k-point, among the states within 0.1 eV of the edge.", "Spin–orbit coupling on its heavy atoms can change the masses markedly.", "Coordinates of k are in the reciprocal axes of the conventional cell."], "caution": "Some of these results are doubtful; see the notes after them.", "values": {"electron_mass_mₑ": 0.62, "electron_masses_by_direction_mₑ": {"at 20° from [1−11]": 0.31, "at 2° from [1−1−1]": 0.93, "at 31° from [110]": 1.8}, "electron_mass_within_layers_mₑ": 0.61, "electron_density_of_states_mass_mₑ": 1.2, "effective_density_of_conduction_states_at_300_K_per_cm3": 3.4e+19, "conduction_bottom_at": "near k = (−0.25, 0.33, 0.35)", "distance_to_the_next_conduction_band_eV": 0.42, "hole_mass_mₑ": 0.6, "hole_masses_by_direction_mₑ": {"at 35° from [1−11]": 0.32, "at 2° from [110]": 0.63, "at 18° from the normal to the ab plane": 4.5}, "hole_mass_within_layers_mₑ": 0.45, "hole_density_of_states_mass_mₑ": 0.99, "effective_density_of_valence_states_at_300_K_per_cm3": 2.5e+19, "valence_top_at": "zone-boundary point k = (0, 0, 0.5)", "distance_to_the_next_valence_band_eV": 0.04}, "structure": {"cell": {"a": 3.655, "b": 7.216, "c": 9.129, "alpha": 84.2, "beta": 78.15, "gamma": 80.36}, "sites": [["Au", "2i", 0.0791, 0.3645, 0.3428], ["Au", "2i", 0.2341, 0.7496, 0.9927], ["Se", "2i", 0.403, 0.4962, 0.8234], ["Cl", "2i", 0.0768, 0.9722, 0.1784], ["Cl", "2i", 0.4234, 0.7686, 0.4977]], "relaxed_in": "r²SCAN+rVV10", "starting_structure": "a guess, made by putting other elements into another crystal's structure, and relaxing or resizing it with learned potentials"}, "ground_state": {"method": "r²SCAN+rVV10", "program": "dft", "energy_above_hull_meV_per_atom": 0, "magnetic_order": "none"}, "notes_on_the_results": {"notes": ["The gap of these bands, 0.26 eV, is well under HSE06's with spin–orbit coupling, 0.52, so their edges may be other states than the real ones, or have other shapes.", "The remaining notes are on the crystal's structure and ground state.", "In r²SCAN+rVV10, a gap as narrow as this crystal's is often half the real one, or less."], "on_the_method": {"known_error": "These bands' gap is far from HSE06's, which our tests don't cover, and a light band's mass can then be off by a factor of two or more."}}, "run_times": {"this_property": ["r²SCAN+rVV10 single point with band energies, 6 runs (10 atoms, 108 k-points): from 5 s (bands at 1 k-point) to 26 s (bands at 250 k-points) on 16 vCPUs, summing to 81 s.", "BoltzTraP2, band interpolation and Boltzmann transport (10 atoms, 4 bands, 610 irreducible k-points): 7 s on 4 vCPUs (Intel Xeon).", "Together these used 22 vCPU-minutes."]}}